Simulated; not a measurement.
{"formula": "CeGdPt6", "space_group": "P4/mmm", "property": "plasma frequency and Fermi velocity", "method": {"name": "r²SCAN", "program": "The DFT code and BoltzTraP2 26.3.1", "known_error": "In our tests on 28 metals, its plasma frequencies missed the measured ones by 13% in the median and were mostly too high, most of all in the magnets Fe and FeSn, at 1.7 and 2.6 times the measured."}, "notes": ["BoltzTraP2 interpolated the bands from 1224 irreducible k-points. The sums over the Fermi surface are at 300 K, without spin–orbit coupling. The plasma frequency is Drude's, unscreened. All electrons are taken to have one mean free path λ, which isn't calculated. Correlations that make electrons heavier are left out.", "These are the figures of the magnetic order that is given, and can change much with that order.", "Where Ce's 4f states lie at the Fermi level, their correlation can make the real velocity and plasma frequency far lower.", "The remaining notes are on the crystal's structure and ground state.", "r²SCAN leaves the 4f electron of trivalent Ce at the Fermi level, which can make an insulator a metal. A partly filled 4f shell has several states in r²SCAN, and a calculation can end in one that is up to 0.1 eV per atom above the lowest.", "r²SCAN can choose the wrong magnetic order in a metal."], "caution": "The crystal's structure or ground state is in some doubt; see the notes after the results.", "values": {"plasma_frequency_eV": 3.53, "rms_fermi_velocity_1e5_m_per_s": 4.51, "resistivity_times_mean_free_path_1e-16_ohm_m2": 20.3, "lowest_plasma_frequency_eV": 3.05, "highest_plasma_frequency_eV": 3.74, "resistivity_times_mean_free_path_along_best_axis_1e-16_ohm_m2": 18.7, "resistivity_times_mean_free_path_along_worst_axis_1e-16_ohm_m2": 24.4}, "structure": {"cell": {"a": 4.135, "c": 8.247}, "sites": [["Ce", "1a", 0, 0, 0], ["Gd", "1b", 0, 0, 0.5], ["Pt", "1c", 0.5, 0.5, 0], ["Pt", "1d", 0.5, 0.5, 0.5], ["Pt", "4i", 0, 0.5, 0.248]], "relaxed_in": "r²SCAN", "starting_structure": "a guess, made by putting other elements into another crystal's structure, and relaxing or resizing it with learned potentials"}, "ground_state": {"method": "r²SCAN", "program": "dft", "energy_above_hull_meV_per_atom": 0, "magnetic_order": "antiferromagnetic", "kind_of_order_is_decided_in_this_method": false}, "notes_on_the_results": {"notes": ["The plasma frequency is 3.74 eV in the ab plane and 3.05 along c, with a root mean square of 3.53. On their own k-mesh, these sums have 0.41 states per eV and atom at the Fermi level.", "The resistivity times λ is 18.7 × 10⁻¹⁶ Ω m² in the ab plane and 24.4 along c, with a harmonic mean of 20.3.", "The remaining notes are on the crystal's structure and ground state.", "The magnetic order is undecided, since the lowest states are too close to rank with confidence."]}, "run_times": {"this_property": ["r²SCAN single point with band energies, 18 runs (16 atoms, 288 k-points, spin-polarised): from 20 s (bands at 84 k-points) to 2.4 min (bands at 160 k-points) on 16 vCPUs, summing to 18 min.", "BoltzTraP2, band interpolation and Boltzmann transport, 5 runs (16 atoms, 30 bands): from 6 s (39 irreducible k-points) to 22 s (1,224 irreducible k-points) on 4 vCPUs (Intel Xeon), summing to 54 s.", "Together these used 4.8 vCPU-hours."]}}